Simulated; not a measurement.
{"material": "Cm ScAl₃N₄(010) [wurtzite (11-20)] on I4/mmm BaO₂(110)", "family": "junctions of semiconductors and insulators", "design": {"substrate": "BaO2", "film": "ScAl3N4", "fit": 1}, "method": "One abrupt interface between two stoichiometric slabs in vacuum, at 0 K, with the film strained to the substrate. Indices are on the axes of each space group's standard setting. Each crystal was relaxed beforehand in r²SCAN+rVV10 in VASP. The learned potential PET-MAD ranked its faces and endings, and with D3 chose the arrangement, and but for magnetic metals and some other magnets set the film's thinning and inner displacements and each slab's far face, which DFT holds as they are. r²SCAN+rVV10 in our DFT code (PAW, 480 eV, dipole correction) relaxed up to 6 Å on each side of the interface, and the same atoms of each slab alone, for up to three pairs of endings. The values are those of the pair with the highest work of separation less the cost of its two cuts, which is the potential's less what the bare slabs gain in DFT. Band edges are those of the unstrained bulk crystals in HSE06, plus any spin–orbit shift from r²SCAN in VASP, lined up by the atoms' potentials in each slab's middle, and followed to the interface along any field there.", "check_against_measurements": {"summary": "The valence offsets were compared with published measurements on 103 pairs, whatever face was measured, and the conduction offsets on 40, many of them derived from measured gaps. They were 0.91 and 0.93 eV off (root mean square). Half of the valence offsets were within 0.38 eV, but 19 missed by over 1 eV, and the worst by 3.9 eV. Sorted afterwards, those with a face that is said to be made neutral by a partly filled plane, or with a warning of a field, did no better than predicting no change, and those with a gap of over 6 eV were about 1.2 eV off. The work and the dipole are unchecked. About a fifth of the library was added after this comparison: most of its magnets, ordered alloys and semimetals, every crystal of over 24 atoms, and those with Pr, Nd or a noble gas.", "properties": {"valence offset": {"bar": "missed, with a mean error in a change of 0.92 eV, against a bar of 0.35 and 1.76 for predicting no change", "least_change_taken_as_resolved": "0.95 eV"}, "conduction offset": {"bar": "missed, with a mean error in a change of 0.70 eV, against a bar of 0.35 and 1.42 for predicting no change", "least_change_taken_as_resolved": "0.95 eV"}}}, "known_limit": "Our DFT code often warns that a k-mesh, which is shifted off Γ, lacks the crystal's symmetry. For 107 bulk crystals with that warning, the HSE06 gaps were within 0.1 eV of VASP's. Its effect on the slabs is untested.", "warnings": ["ScAl₃N₄ is a small ordered cell, which stands for a crystal whose mixed atoms are usually disordered. Its gap and band edges may differ from a random one's by a few tenths of an eV.", "Nothing tests how far the two crystals would react in time, or whether this interface could be grown. Other faces, endings or oxygen contents can give very different values."], "caution": "Some of these results are doubtful; see the notes after them.", "substrate": {"formula": "BaO2", "space_group": "I4/mmm", "lattice_lengths_A": [3.79, 3.79, 6.813], "face": "(110)", "cells_in_the_ending": 1, "outer_planes_before_relaxing": "BaO₂, BaO₂ at 2.7 Å", "on_the_relaxed_bare_face": "each element's outermost atom lies at a depth of 0.0 Å for O and 0.0 Å for Ba", "hse06_gap_eV": 3.86, "r2scan_rvv10_gap_without_spin_orbit_coupling_eV": 2.68, "spin_orbit_coupling_included": true, "bare_ionisation_energy_eV": 4.48, "bare_electron_affinity_eV": 0.62}, "film": {"formula": "ScAl3N4", "space_group": "Cm", "lattice_lengths_A": [11.554, 3.202, 5.592], "face": "(010)", "cells_in_the_ending": 1, "outer_planes_before_relaxing": "ScAl₃N₄, ScAl₃N₄ at 1.6 Å", "on_the_relaxed_bare_face": "each element's outermost atom lies at a depth of 0.0 Å for Sc, 0.1 Å for N and 0.4 Å for Al", "note": "The lattice lengths are the unstrained crystal's, and the bare levels the strained film's.", "hse06_gap_eV": 5.04, "r2scan_rvv10_gap_without_spin_orbit_coupling_eV": 4.23, "spin_orbit_coupling_included": false, "bare_ionisation_energy_eV": 5.98, "bare_electron_affinity_eV": 0.94}, "fit": "2 cells of ScAl₃N₄(010) on 6 of BaO₂(110), with [001] along [1-10], in 109.6 Å² and 318 atoms; the film is strained by +1.1% and −4.1% in the plane and +1.5% along its normal", "values": {"valence_offset_eV": 1.1, "conduction_offset_eV": 2.28, "work_of_separation_J_per_m2": 1.19, "shortest_distance_across_A": 1.85, "interface_dipole_eV": 2.6, "alignment": "staggered (type II), with the lower conduction edge in BaO₂ and the higher valence edge in ScAl₃N₄"}, "standard_errors": {}, "definitions": {"valence_offset_eV": "The film's valence edge less the substrate's.", "conduction_offset_eV": "The film's conduction edge less the substrate's.", "work_of_separation_J_per_m2": "The energy to part the interface into two relaxed slabs, with the film still strained.", "shortest_distance_across_A": "The shortest distance between an atom of the substrate and one of the film.", "interface_dipole_eV": "How far joining raises the film's levels against the substrate's, from where a common vacuum level puts them."}, "search": ["the learned potential PET-MAD, with D3's dispersion, relaxed 32 placings, and has a work of separation of 1.25 J/m² for this one", "BaO₂ ends, before relaxing and in one cell of its face, in BaO₂, BaO₂ at 2.7 Å", "ScAl₃N₄ ends, before relaxing and in one cell of its face, in ScAl₃N₄, ScAl₃N₄ at 1.6 Å", "ScAl₃N₄'s indices are on its ordered cell's axes, and its (010) is the (11-20) face of its parent wurtzite"], "other_endings": [], "bonding": "shortest distance across 1.85 Å (Al–O, the film's atom first); contacts within 1.17 times their covalent radii and 0.7 Å of both atoms' shortest: Al–O 3.7 per nm² at 1.85–1.95 Å, Sc–O 1.8 per nm² at 2.10–2.16 Å, N–Ba 6.4 per nm² at 2.59–3.24 Å, Al–Ba 1.8 per nm² at 3.35–3.36 Å", "structure": {"cell_A": [[3.315, 4.213, 0.0], [-16.063, 12.638, 0.0], [0.0, 0.0, 50.4]], "symbols": "Ba O O Ba O O Ba O O Ba O O Ba O O Ba O O Ba O O Ba O O Ba O O Ba O O Ba O O Ba O O Ba O O Ba O O Ba O O Ba O O Ba O O Ba O O Ba O O Ba O O Ba O O Ba O O Ba O O Ba O O Ba O O Ba O O Ba O O Ba O O Ba O O Ba O O Ba O O Ba O O Ba O O Ba O O Ba O O Ba O O Ba O O Ba O O Ba O O Ba O O Ba O O Ba O O Sc Al Al Al N N N N Sc Al Al Al N N N N Sc Al Al Al N N N N Sc Al Al Al N N N N Sc Al Al Al N N N N Sc Al Al Al N N N N Sc Al Al Al N N N N Sc Al Al Al N N N N Sc Al Al Al N N N N Sc Al Al Al N N N N Sc Al Al Al N N N N Sc Al Al Al N N N N Sc Al Al Al N N N N Sc Al Al Al N N N N Sc Al Al Al N N N N Sc Al Al Al N N N N Sc Al Al Al N N N N Sc Al Al Al N N N N Sc Al Al Al N N N N Sc Al Al Al N N N N Sc Al Al Al N N N N Sc Al Al Al N N N N Sc Al Al Al N N N N Sc Al Al Al N N N N", "substrate_atoms": 126, "positions_from_the_learned_potential_A": [[-11.73, 12.63, 6.76], [-8.47, 10.07, 6.77], [-9.63, 10.99, 6.77], [-9.05, 10.53, 9.4], [-11.14, 12.18, 9.37], [-6.96, 8.88, 9.38], [-7.39, 12.64, 12.09], [-8.47, 10.07, 12.09], [-9.64, 10.99, 12.09], [-9.05, 10.53, 14.77], [-11.14, 12.18, 14.77], [-6.96, 8.89, 14.77], [-7.39, 12.64, 17.45], [-8.47, 10.07, 17.45], [-9.64, 10.99, 17.45], [-9.02, 10.51, 19.99], [-11.05, 12.09, 20.1], [-6.99, 8.91, 20.16], [-10.37, 8.2, 22.91], [-9.11, 10.09, 24.03], [-8.74, 10.37, 22.63], [-12.75, 16.85, 6.76], [-12.8, 10.07, 6.77], [-10.65, 15.2, 6.77], [-10.07, 14.74, 9.4], [-15.48, 12.18, 9.37], [-7.98, 13.1, 9.38], [-11.73, 12.64, 12.09], [-9.49, 14.28, 12.09], [-10.66, 15.21, 12.09], [-10.07, 14.74, 14.77], [-12.16, 16.39, 14.77], [-7.98, 13.1, 14.77], [-11.73, 12.64, 17.45], [-9.49, 14.28, 17.45], [-10.66, 15.21, 17.45], [-10.03, 14.68, 20.06], [-15.43, 12.16, 20.16], [-11.24, 8.86, 20.26], [-11.01, 11.97, 22.97], [-12.36, 9.75, 23.79], [-9.93, 14.56, 22.76], [-6.37, 8.42, 6.76], [-3.11, 5.86, 6.77], [-4.28, 6.77, 6.77], [-3.7, 6.32, 9.4], [-5.79, 7.97, 9.37], [-1.6, 4.67, 9.38], [-2.04, 8.43, 12.09], [-3.11, 5.86, 12.09], [-4.28, 6.78, 12.09], [-3.7, 6.32, 14.77], [-5.79, 7.96, 14.77], [-1.61, 4.67, 14.77], [-2.04, 8.43, 17.45], [-3.11, 5.86, 17.45], [-4.28, 6.78, 17.45], [-3.73, 6.35, 20.01], [-5.82, 8.0, 20.26], [-1.66, 4.73, 20.31], [-5.85, 4.62, 22.8], [-3.62, 6.32, 22.62], [-4.7, 7.04, 23.31], [-7.39, 12.63, 6.76], [-7.45, 5.86, 6.77], [-5.3, 10.99, 6.77], [-4.72, 10.53, 9.4], [-10.12, 7.97, 9.37], [-2.62, 8.88, 9.38], [-6.37, 8.43, 12.09], [-4.13, 10.07, 12.09], [-5.3, 10.99, 12.09], [-4.72, 10.53, 14.77], [-6.81, 12.18, 14.77], [-2.63, 8.89, 14.77], [-6.37, 8.43, 17.45], [-4.13, 10.07, 17.45], [-5.3, 10.99, 17.45], [-4.74, 10.54, 20.02], [-10.09, 7.94, 20.08], [-6.01, 4.74, 20.05], [-6.68, 8.62, 22.99], [-4.8, 10.57, 22.7], [-8.31, 6.92, 24.06], [-1.02, 4.21, 6.76], [-13.82, 14.29, 6.77], [1.08, 2.56, 6.77], [-14.41, 14.74, 9.4], [-0.44, 3.75, 9.37], [-12.31, 13.1, 9.38], [0.0, 0.0, 12.09], [-13.82, 14.28, 12.09], [1.07, 2.57, 12.09], [-14.41, 14.74, 14.77], [-0.43, 3.75, 14.77], [-12.31, 13.1, 14.77], [0.0, 0.0, 17.45], [-13.82, 14.28, 17.45], [1.07, 2.57, 17.45], [-14.39, 14.75, 20.16], [-0.49, 3.81, 20.35], [-12.22, 13.0, 20.24], [-15.25, 12.09, 22.97], [-13.03, 13.59, 23.47], [-13.92, 14.42, 22.68], [-2.04, 8.42, 6.76], [-2.09, 1.65, 6.77], [0.06, 6.77, 6.77], [0.64, 6.32, 9.4], [-4.77, 3.75, 9.37], [2.73, 4.67, 9.38], [-1.02, 4.21, 12.09], [1.22, 5.86, 12.09], [0.05, 6.78, 12.09], [0.64, 6.32, 14.77], [-1.45, 7.96, 14.77], [2.73, 4.67, 14.77], [-1.02, 4.21, 17.45], [1.22, 5.86, 17.45], [0.05, 6.78, 17.45], [-2.74, 2.16, 20.23], [-4.85, 3.82, 20.12], [-0.52, 0.43, 20.44], [-1.72, 4.69, 23.31], [-0.44, 7.12, 22.89], [-3.92, 3.7, 24.13], [-9.94, 8.28, 43.64], [-10.68, 11.08, 43.07], [-13.64, 11.57, 43.21], [-6.79, 7.94, 43.15], [-9.19, 10.14, 43.39], [-12.32, 10.34, 43.27], [-5.32, 6.98, 43.56], [-8.38, 7.13, 43.27], [-4.16, 7.3, 41.93], [-5.04, 10.26, 41.79], [-8.17, 10.4, 41.85], [-9.07, 13.41, 41.77], [-3.45, 9.19, 41.8], [-6.62, 9.2, 41.77], [-7.65, 12.2, 41.91], [-10.58, 12.31, 41.72], [-9.85, 8.28, 40.23], [-10.64, 11.28, 40.13], [-13.81, 11.51, 40.17], [-6.71, 8.15, 40.14], [-9.08, 10.18, 40.18], [-12.28, 10.27, 40.16], [-5.26, 6.97, 40.23], [-8.21, 7.01, 40.14], [-4.15, 7.23, 38.56], [-4.96, 10.23, 38.56], [-8.14, 10.44, 38.56], [-9.06, 13.43, 38.56], [-3.39, 9.12, 38.56], [-6.6, 9.22, 38.56], [-7.64, 12.22, 38.56], [-10.55, 12.27, 38.56], [-9.82, 8.29, 36.93], [-10.63, 11.28, 36.93], [-13.81, 11.5, 36.93], [-6.7, 8.16, 36.93], [-9.07, 10.18, 36.93], [-12.27, 10.28, 36.93], [-5.29, 6.96, 36.93], [-8.19, 7.0, 36.93], [-4.15, 7.23, 35.31], [-4.96, 10.23, 35.31], [-8.14, 10.44, 35.31], [-9.06, 13.43, 35.31], [-3.39, 9.12, 35.31], [-6.6, 9.22, 35.31], [-7.64, 12.22, 35.31], [-10.55, 12.27, 35.31], [-9.82, 8.29, 33.68], [-10.63, 11.28, 33.68], [-13.81, 11.5, 33.68], [-6.7, 8.16, 33.68], [-9.07, 10.18, 33.68], [-12.27, 10.28, 33.68], [-5.29, 6.96, 33.68], [-8.19, 7.0, 33.68], [-4.15, 7.23, 32.06], [-4.96, 10.23, 32.06], [-8.14, 10.44, 32.06], [-9.06, 13.43, 32.06], [-3.39, 9.12, 32.06], [-6.6, 9.22, 32.06], [-7.64, 12.22, 32.06], [-10.55, 12.27, 32.06], [-9.83, 8.28, 30.39], [-10.62, 11.27, 30.43], [-13.79, 11.47, 30.44], [-6.7, 8.17, 30.42], [-9.06, 10.17, 30.42], [-12.27, 10.26, 30.43], [-5.27, 6.96, 30.41], [-8.19, 7.0, 30.43], [-4.2, 7.25, 28.72], [-4.97, 10.24, 28.78], [-8.16, 10.44, 28.75], [-9.05, 13.4, 28.79], [-3.39, 9.13, 28.78], [-6.6, 9.21, 28.79], [-7.61, 12.21, 28.72], [-10.54, 12.25, 28.83], [-9.86, 8.31, 27.01], [-10.74, 11.33, 27.13], [-13.85, 11.47, 27.2], [-6.69, 8.16, 27.13], [-9.17, 10.23, 27.12], [-12.34, 10.28, 27.18], [-5.28, 6.9, 27.03], [-8.19, 7.03, 27.17], [-4.11, 7.1, 25.36], [-4.95, 10.11, 25.66], [-8.1, 10.49, 25.6], [-9.24, 13.37, 25.62], [-3.46, 9.01, 25.55], [-6.64, 9.32, 25.66], [-7.77, 12.28, 25.43], [-10.86, 12.5, 25.67], [-1.91, 1.96, 43.64], [-2.65, 4.76, 43.07], [-5.61, 5.25, 43.21], [1.24, 1.62, 43.15], [-1.16, 3.82, 43.39], [-4.28, 4.02, 43.27], [-13.36, 13.3, 43.56], [-0.35, 0.81, 43.27], [-12.2, 13.62, 41.93], [2.99, 3.94, 41.79], [-0.14, 4.08, 41.85], [-1.04, 7.09, 41.77], [-11.48, 15.51, 41.8], [1.41, 2.88, 41.77], [0.38, 5.88, 41.91], [-2.55, 6.0, 41.72], [-1.82, 1.96, 40.23], [-2.61, 4.96, 40.13], [-5.78, 5.19, 40.17], [1.32, 1.83, 40.14], [-1.05, 3.86, 40.18], [-4.25, 3.95, 40.16], [-13.29, 13.28, 40.23], [-0.18, 0.69, 40.14], [-12.18, 13.55, 38.56], [-12.99, 16.55, 38.56], [-0.1, 4.12, 38.56], [-1.02, 7.11, 38.56], [-11.43, 15.44, 38.56], [1.43, 2.9, 38.56], [0.39, 5.9, 38.56], [-2.51, 5.95, 38.56], [-1.79, 1.97, 36.93], [-2.6, 4.96, 36.93], [-5.78, 5.18, 36.93], [1.33, 1.84, 36.93], [-1.04, 3.86, 36.93], [-4.24, 3.96, 36.93], [-13.32, 13.27, 36.93], [-0.16, 0.68, 36.93], [-12.18, 13.55, 35.31], [-12.99, 16.55, 35.31], [-0.1, 4.12, 35.31], [-1.02, 7.11, 35.31], [-11.43, 15.44, 35.31], [1.43, 2.9, 35.31], [0.39, 5.9, 35.31], [-2.51, 5.95, 35.31], [-1.79, 1.97, 33.68], [-2.6, 4.96, 33.68], [-5.78, 5.18, 33.68], [1.33, 1.84, 33.68], [-1.04, 3.86, 33.68], [-4.24, 3.96, 33.68], [-13.32, 13.27, 33.68], [-0.16, 0.68, 33.68], [-12.18, 13.55, 32.06], [-12.99, 16.55, 32.06], [-0.1, 4.12, 32.06], [-1.02, 7.11, 32.06], [-11.43, 15.44, 32.06], [1.43, 2.9, 32.06], [0.39, 5.9, 32.06], [-2.51, 5.95, 32.06], [-1.79, 2.0, 30.44], [-2.63, 4.98, 30.44], [-5.79, 5.18, 30.42], [1.34, 1.82, 30.5], [-1.08, 3.89, 30.48], [-4.26, 3.96, 30.45], [-13.31, 13.26, 30.43], [-0.17, 0.72, 30.52], [-12.15, 13.52, 28.8], [3.05, 3.89, 29.0], [-0.11, 4.15, 28.92], [-1.05, 7.13, 28.84], [-11.47, 15.44, 28.86], [1.4, 2.92, 28.95], [0.38, 5.93, 28.81], [-2.55, 5.99, 28.85], [-1.84, 2.07, 27.16], [-2.62, 5.02, 27.21], [-5.79, 5.11, 27.1], [1.29, 1.8, 27.4], [-1.06, 3.91, 27.3], [-4.18, 3.92, 27.19], [-13.38, 13.26, 27.24], [-0.25, 0.78, 27.47], [-12.49, 13.71, 25.47], [-13.1, 16.39, 26.17], [0.19, 4.12, 26.01], [-0.93, 6.95, 25.67], [-11.6, 15.56, 25.65], [1.44, 2.85, 25.85], [0.5, 5.77, 25.45], [-2.47, 5.98, 25.65]], "relaxed_positions_A": [[-11.73, 12.63, 6.76], [-8.47, 10.07, 6.77], [-9.63, 10.99, 6.77], [-9.05, 10.53, 9.4], [-11.14, 12.18, 9.37], [-6.96, 8.88, 9.38], [-7.39, 12.64, 12.09], [-8.47, 10.07, 12.09], [-9.64, 10.99, 12.09], [-9.05, 10.53, 14.77], [-11.14, 12.18, 14.77], [-6.96, 8.89, 14.77], [-7.39, 12.64, 17.45], [-8.47, 10.07, 17.45], [-9.64, 10.99, 17.45], [-9.02, 10.52, 20.02], [-11.06, 12.1, 20.08], [-6.98, 8.9, 20.14], [-10.37, 8.19, 22.92], [-9.09, 10.07, 24.03], [-8.76, 10.36, 22.61], [-12.75, 16.85, 6.76], [-12.8, 10.07, 6.77], [-10.65, 15.2, 6.77], [-10.07, 14.74, 9.4], [-15.48, 12.18, 9.37], [-7.98, 13.1, 9.38], [-11.73, 12.64, 12.09], [-9.49, 14.28, 12.09], [-10.66, 15.21, 12.09], [-10.07, 14.74, 14.77], [-12.16, 16.39, 14.77], [-7.98, 13.1, 14.77], [-11.73, 12.64, 17.45], [-9.49, 14.28, 17.45], [-10.66, 15.21, 17.45], [-10.04, 14.69, 20.1], [-15.44, 12.16, 20.14], [-11.24, 8.86, 20.22], [-11.0, 11.95, 23.03], [-12.36, 9.72, 23.79], [-9.93, 14.55, 22.76], [-6.37, 8.42, 6.76], [-3.11, 5.86, 6.77], [-4.28, 6.77, 6.77], [-3.7, 6.32, 9.4], [-5.79, 7.97, 9.37], [-1.6, 4.67, 9.38], [-2.04, 8.43, 12.09], [-3.11, 5.86, 12.09], [-4.28, 6.78, 12.09], [-3.7, 6.32, 14.77], [-5.79, 7.96, 14.77], [-1.61, 4.67, 14.77], [-2.04, 8.43, 17.45], [-3.11, 5.86, 17.45], [-4.28, 6.78, 17.45], [-3.72, 6.34, 20.04], [-5.82, 7.99, 20.21], [-1.65, 4.73, 20.26], [-5.85, 4.63, 22.83], [-3.62, 6.32, 22.63], [-4.7, 7.06, 23.28], [-7.39, 12.63, 6.76], [-7.45, 5.86, 6.77], [-5.3, 10.99, 6.77], [-4.72, 10.53, 9.4], [-10.12, 7.97, 9.37], [-2.62, 8.88, 9.38], [-6.37, 8.43, 12.09], [-4.13, 10.07, 12.09], [-5.3, 10.99, 12.09], [-4.72, 10.53, 14.77], [-6.81, 12.18, 14.77], [-2.63, 8.89, 14.77], [-6.37, 8.43, 17.45], [-4.13, 10.07, 17.45], [-5.3, 10.99, 17.45], [-4.73, 10.54, 20.06], [-10.1, 7.95, 20.06], [-6.01, 4.73, 20.03], [-6.69, 8.63, 23.04], [-4.8, 10.57, 22.68], [-8.34, 6.89, 24.05], [-1.02, 4.21, 6.76], [-13.82, 14.29, 6.77], [1.08, 2.56, 6.77], [-14.41, 14.74, 9.4], [-0.44, 3.75, 9.37], [-12.31, 13.1, 9.38], [0.0, 0.0, 12.09], [-13.82, 14.28, 12.09], [1.07, 2.57, 12.09], [-14.41, 14.74, 14.77], [-0.43, 3.75, 14.77], [-12.31, 13.1, 14.77], [0.0, 0.0, 17.45], [-13.82, 14.28, 17.45], [1.07, 2.57, 17.45], [-14.41, 14.76, 20.17], [-0.49, 3.8, 20.28], [-12.23, 13.01, 20.16], [-15.26, 12.07, 23.01], [-13.03, 13.6, 23.46], [-13.93, 14.39, 22.62], [-2.04, 8.42, 6.76], [-2.09, 1.65, 6.77], [0.06, 6.77, 6.77], [0.64, 6.32, 9.4], [-4.77, 3.75, 9.37], [2.73, 4.67, 9.38], [-1.02, 4.21, 12.09], [1.22, 5.86, 12.09], [0.05, 6.78, 12.09], [0.64, 6.32, 14.77], [-1.45, 7.96, 14.77], [2.73, 4.67, 14.77], [-1.02, 4.21, 17.45], [1.22, 5.86, 17.45], [0.05, 6.78, 17.45], [-2.74, 2.17, 20.3], [-4.85, 3.82, 20.07], [-0.53, 0.43, 20.39], [-1.72, 4.71, 23.34], [-0.41, 7.13, 22.85], [-3.92, 3.68, 24.12], [-9.93, 8.27, 43.66], [-10.67, 11.07, 43.09], [-13.62, 11.56, 43.23], [-6.78, 7.93, 43.17], [-9.17, 10.13, 43.41], [-12.3, 10.33, 43.29], [-5.31, 6.97, 43.59], [-8.36, 7.12, 43.3], [-4.15, 7.29, 41.95], [-5.03, 10.25, 41.81], [-8.15, 10.39, 41.87], [-9.06, 13.4, 41.8], [-3.43, 9.19, 41.82], [-6.61, 9.19, 41.79], [-7.64, 12.19, 41.93], [-10.57, 12.31, 41.75], [-9.83, 8.27, 40.25], [-10.63, 11.27, 40.15], [-13.79, 11.5, 40.19], [-6.69, 8.14, 40.16], [-9.07, 10.17, 40.21], [-12.27, 10.26, 40.18], [-5.24, 6.96, 40.26], [-8.2, 7.0, 40.17], [-4.13, 7.23, 38.58], [-4.94, 10.22, 38.58], [-8.12, 10.43, 38.58], [-9.04, 13.42, 38.58], [-3.38, 9.12, 38.58], [-6.59, 9.21, 38.58], [-7.63, 12.21, 38.58], [-10.53, 12.26, 38.58], [-9.81, 8.28, 36.95], [-10.61, 11.27, 36.96], [-13.8, 11.49, 36.96], [-6.68, 8.15, 36.96], [-9.05, 10.17, 36.96], [-12.26, 10.27, 36.96], [-5.27, 6.95, 36.96], [-8.17, 6.99, 36.96], [-4.13, 7.23, 35.33], [-4.94, 10.22, 35.33], [-8.12, 10.43, 35.33], [-9.04, 13.42, 35.33], [-3.38, 9.12, 35.33], [-6.59, 9.21, 35.33], [-7.63, 12.21, 35.33], [-10.53, 12.26, 35.33], [-9.81, 8.28, 33.71], [-10.61, 11.27, 33.71], [-13.8, 11.49, 33.71], [-6.68, 8.15, 33.71], [-9.05, 10.17, 33.71], [-12.26, 10.27, 33.71], [-5.27, 6.95, 33.71], [-8.17, 6.99, 33.71], [-4.13, 7.23, 32.08], [-4.94, 10.22, 32.08], [-8.12, 10.43, 32.08], [-9.04, 13.42, 32.08], [-3.38, 9.12, 32.08], [-6.59, 9.21, 32.08], [-7.63, 12.21, 32.08], [-10.53, 12.26, 32.08], [-9.82, 8.27, 30.41], [-10.6, 11.26, 30.45], [-13.77, 11.46, 30.46], [-6.69, 8.16, 30.44], [-9.04, 10.16, 30.43], [-12.25, 10.24, 30.44], [-5.25, 6.95, 30.43], [-8.18, 7.0, 30.45], [-4.19, 7.25, 28.74], [-4.95, 10.23, 28.8], [-8.14, 10.42, 28.77], [-9.04, 13.39, 28.81], [-3.37, 9.12, 28.78], [-6.58, 9.19, 28.8], [-7.59, 12.2, 28.73], [-10.53, 12.24, 28.84], [-9.85, 8.3, 27.02], [-10.72, 11.32, 27.16], [-13.82, 11.46, 27.22], [-6.68, 8.14, 27.14], [-9.15, 10.22, 27.14], [-12.33, 10.26, 27.19], [-5.25, 6.89, 27.03], [-8.18, 7.03, 27.17], [-4.12, 7.1, 25.36], [-4.94, 10.1, 25.68], [-8.09, 10.48, 25.62], [-9.23, 13.36, 25.64], [-3.44, 9.01, 25.53], [-6.62, 9.31, 25.67], [-7.76, 12.26, 25.41], [-10.85, 12.48, 25.69], [-1.9, 1.95, 43.66], [-2.63, 4.75, 43.09], [-5.59, 5.24, 43.23], [1.26, 1.61, 43.17], [-1.14, 3.81, 43.41], [-4.27, 4.01, 43.29], [-13.34, 13.29, 43.59], [-0.33, 0.81, 43.3], [-12.18, 13.61, 41.95], [3.0, 3.93, 41.81], [-0.12, 4.07, 41.87], [-1.03, 7.08, 41.8], [-11.47, 15.51, 41.82], [1.42, 2.87, 41.79], [0.39, 5.87, 41.93], [-2.53, 5.99, 41.75], [-1.8, 1.95, 40.25], [-2.6, 4.95, 40.15], [-5.76, 5.18, 40.19], [1.34, 1.82, 40.16], [-1.04, 3.85, 40.21], [-4.24, 3.94, 40.18], [-13.27, 13.28, 40.26], [-0.17, 0.68, 40.17], [-12.16, 13.54, 38.58], [-12.97, 16.54, 38.58], [-0.09, 4.11, 38.58], [-1.01, 7.1, 38.58], [-11.41, 15.43, 38.58], [1.44, 2.9, 38.58], [0.4, 5.89, 38.58], [-2.5, 5.94, 38.58], [-1.77, 1.96, 36.95], [-2.58, 4.95, 36.96], [-5.76, 5.17, 36.96], [1.35, 1.83, 36.96], [-1.02, 3.85, 36.96], [-4.23, 3.95, 36.96], [-13.3, 13.27, 36.96], [-0.14, 0.68, 36.96], [-12.16, 13.54, 35.33], [-12.97, 16.54, 35.33], [-0.09, 4.11, 35.33], [-1.01, 7.1, 35.33], [-11.41, 15.43, 35.33], [1.44, 2.9, 35.33], [0.4, 5.89, 35.33], [-2.5, 5.94, 35.33], [-1.77, 1.96, 33.71], [-2.58, 4.95, 33.71], [-5.76, 5.17, 33.71], [1.35, 1.83, 33.71], [-1.02, 3.85, 33.71], [-4.23, 3.95, 33.71], [-13.3, 13.27, 33.71], [-0.14, 0.68, 33.71], [-12.16, 13.54, 32.08], [-12.97, 16.54, 32.08], [-0.09, 4.11, 32.08], [-1.01, 7.1, 32.08], [-11.41, 15.43, 32.08], [1.44, 2.9, 32.08], [0.4, 5.89, 32.08], [-2.5, 5.94, 32.08], [-1.79, 1.99, 30.46], [-2.62, 4.98, 30.46], [-5.77, 5.17, 30.43], [1.35, 1.81, 30.52], [-1.06, 3.88, 30.49], [-4.24, 3.95, 30.46], [-13.29, 13.25, 30.45], [-0.16, 0.72, 30.54], [-12.14, 13.52, 28.82], [3.06, 3.89, 29.01], [-0.09, 4.14, 28.93], [-1.04, 7.12, 28.85], [-11.46, 15.44, 28.87], [1.42, 2.91, 28.96], [0.4, 5.91, 28.82], [-2.54, 5.98, 28.85], [-1.83, 2.06, 27.17], [-2.6, 5.01, 27.22], [-5.77, 5.1, 27.1], [1.31, 1.78, 27.42], [-1.04, 3.9, 27.3], [-4.16, 3.9, 27.19], [-13.36, 13.25, 27.25], [-0.25, 0.77, 27.48], [-12.49, 13.68, 25.48], [-13.07, 16.38, 26.18], [0.21, 4.09, 26.0], [-0.91, 6.94, 25.68], [-11.58, 15.55, 25.66], [1.47, 2.82, 25.86], [0.51, 5.74, 25.44], [-2.46, 5.98, 25.65]], "largest_force_eV_per_A": 0.055}, "notes_on_the_results": {"warnings": ["The joined cell has rearranged, moving an atom of O in BaO₂ by 2.1 Å, and another search could end elsewhere."]}, "run_times": ["structure search with the learned potential PET-MAD and D3 (318 atoms): 1,307 s on 16 vCPUs (AMD EPYC).", "r²SCAN+rVV10 potentials and edges of a bulk crystal in our DFT code, 2 runs (3 to 8 atoms): 4 s each on 16 vCPUs (AMD EPYC, Intel Xeon).", "HSE06 band edges of a bulk crystal in our DFT code, 2 runs (3 to 8 atoms): 8 s each on 16 vCPUs (AMD EPYC).", "r²SCAN+rVV10 relaxation of a slab in our DFT code, 3 runs (126 to 318 atoms): 215 to 2,421 s each on 16 vCPUs (Intel Xeon).", "r²SCAN+rVV10 single point of a slab in our DFT code, 3 runs (126 to 318 atoms): 80 to 627 s each on 16 vCPUs (AMD EPYC, Intel Xeon)."]}